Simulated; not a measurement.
{"formula": "Ba5Sb2O10", "space_group": "Cmc2_1", "property": "dielectric response", "method": {"name": "r²SCAN perturbation theory, at 0 K", "program": "dft", "known_error": "In our tests against measurements, in r²SCAN, electronic permittivities of main-group and closed-shell compounds were typically 4% too high (65 crystals)."}, "notes": ["The indices and the reflectance, at normal incidence, hold well below the gap and above the vibrations, and the polarisability is by Clausius and Mossotti's relation. A single permittivity is a mean over directions, and the single index and the reflectance follow from the mean electronic permittivity. The principal indices are listed lowest first, and the birefringence is their spread.", "Tensors have x along a and y in the plane of a and b, and a Born tensor is that of the atom at its site's listed position, with a row for each direction of the field. An element's sites are numbered in the structure's order.", "The listed frequencies are harmonic, at Γ and transverse, with each degenerate set given once, and a negative one is imaginary. Stability away from Γ wasn't calculated.", "The values leave out spin–orbit coupling.", "The remaining notes are on the crystal's structure and ground state.", "The gap in r²SCAN is typically 20 to 30% too narrow, by our tests."], "structure": {"cell": {"a": 6.085, "b": 10.578, "c": 18.121}, "sites": [["Ba", "4a", 0, 0.0019, 0], ["Ba", "4a", 0, 0.0066, 0.2619], ["Ba", "4a", 0, 0.3175, 0.1107], ["Ba", "4a", 0, 0.3294, 0.8813], ["Ba", "4a", 0, 0.3406, 0.6514], ["Sb", "4a", 0, 0.3304, 0.4596], ["Sb", "4a", 0, 0.3422, 0.3015], ["O", "4a", 0, 0.0682, 0.1305], ["O", "4a", 0, 0.1937, 0.3743], ["O", "4a", 0, 0.4806, 0.5205], ["O", "4a", 0, 0.4933, 0.7548], ["O", "8b", 0.2154, 0.4075, 0.3836], ["O", "8b", 0.2323, 0.2403, 0.5099], ["O", "8b", 0.2423, 0.2755, 0.2444]], "relaxed_in": "r²SCAN", "starting_structure": "a guess, made by putting other elements into another crystal's structure, and relaxing or resizing it with learned potentials"}, "values": {"static_permittivity": null, "electronic_permittivity": 3.76, "ionic_permittivity": null, "refractive_index": 1.94, "principal_refractive_indices": [1.904, 1.92, 1.989], "birefringence": 0.085, "reflectance_below_the_gap": 0.102, "electronic_polarisability_Å3_per_formula_unit": 33.3, "static_permittivity_tensor": null, "electronic_permittivity_tensor": [[3.62, 0, 0], [0, 3.69, 0], [0, 0, 3.95]], "born_charges_e": [{"site": "Ba1", "mean": 2.69, "tensor": [[2.54, 0, 0], [0, 2.6, 0.26], [0, 0.3, 2.93]]}, {"site": "Ba2", "mean": 2.69, "tensor": [[2.49, 0, 0], [0, 2.64, -0.23], [0, -0.27, 2.94]]}, {"site": "Ba3", "mean": 2.86, "tensor": [[2.39, 0, 0], [0, 2.86, -0.1], [0, -0.17, 3.32]]}, {"site": "Ba4", "mean": 2.72, "tensor": [[2.78, 0, 0], [0, 2.77, -0.13], [0, -0.06, 2.6]]}, {"site": "Ba5", "mean": 2.85, "tensor": [[2.69, 0, 0], [0, 2.44, -0.01], [0, -0.1, 3.42]]}, {"site": "Sb1", "mean": 4.21, "tensor": [[3.91, 0, 0], [0, 3.85, 0.01], [0, -0.08, 4.88]]}, {"site": "Sb2", "mean": 4.24, "tensor": [[3.91, 0, 0], [0, 3.91, 0.02], [0, -0.04, 4.89]]}, {"site": "O1", "mean": -2.57, "tensor": [[-1.92, 0, 0], [0, -2.38, 0.04], [0, 0.09, -3.4]]}, {"site": "O2", "mean": -2.14, "tensor": [[-1.69, 0, 0], [0, -2.19, -0.09], [0, -0.09, -2.53]]}, {"site": "O3", "mean": -2.17, "tensor": [[-1.76, 0, 0], [0, -2.43, -0.48], [0, -0.35, -2.33]]}, {"site": "O4", "mean": -2.25, "tensor": [[-1.76, 0, 0], [0, -2.65, -0.56], [0, -0.53, -2.33]]}, {"site": "O5", "mean": -2.14, "tensor": [[-2.07, -0.22, -0.06], [-0.21, -1.8, 0.03], [-0.05, 0.02, -2.55]]}, {"site": "O6", "mean": -2.22, "tensor": [[-2.37, 0.35, -0.49], [0.31, -1.98, 0.18], [-0.42, 0.23, -2.32]]}, {"site": "O7", "mean": -2.2, "tensor": [[-2.35, 0.28, 0.41], [0.28, -1.94, -0.36], [0.37, -0.26, -2.33]]}], "infrared_active_frequencies_cm-1": [-60, 36, 36, 46, 61, 69, 74, 75, 79, 81, 87, 87, 88, 90, 92, 96, 100, 102, 103, 107, 107, 109, 112, 119, 119, 122, 123, 128, 130, 134, 143, 144, 162, 180, 180, 181, 208, 210, 215, 221, 224, 228, 277, 279, 287, 301, 302, 303, 305, 308, 314, 377, 378, 379, 380, 385, 394, 427, 429, 430, 464, 476, 476, 477, 535, 579, 599, 600, 623, 627, 629, 633, 633, 639, 702, 723, 729, 735], "permittivity_that_each_adds": null, "other_optical_frequencies_cm-1": [-64, 14, 46, 53, 82, 93, 107, 115, 128, 146, 182, 210, 225, 291, 297, 378, 396, 427, 476, 623, 639], "highest_polar_longitudinal_frequency_cm-1": 735}, "ground_state": {"method": "r²SCAN", "program": "dft", "energy_above_hull_meV_per_atom": 0, "magnetic_order": "none"}, "notes_on_the_results": {"notes": ["The static permittivity is too unsure to count as a result. A vibration at Γ is imaginary, at 64i cm⁻¹, so in r²SCAN the crystal would distort, unless zero-point motion or heat holds it. The ions' response holds only at a minimum. Moving the atoms along the vibration at 64i cm⁻¹ would lower the space group to P2_1. From the electrons and the real vibrations alone, the static permittivity would be 22.2 along a, 19.1 along b and 18.6 along c, with a mean of 20.0. That leaves out a polar vibration that came out imaginary or at zero, so a real crystal's value may be far higher for a field along that vibration's dipole.", "The lowest optical vibration's kinetic energy is 59% O and 39% Ba, and the highest one's 93% O.", "By site, the lowest vibration's kinetic energy is 50% O1 and 35% Ba5."]}, "run_times": {"this_property": ["r²SCAN DFPT Γ-point phonons, permittivity and Born charges with their ground state (34 atoms, 24 k-points, further k-points of its own for the field's response): 3.9 min on 16 vCPUs (Intel Xeon)."]}}